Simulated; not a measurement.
{"formula": "La3Fe2Ge2N3", "space_group": "I4/mmm", "property": "magnetic ground state among collinear orders", "method": {"name": "r²SCAN", "program": "dft", "known_error": "On metals of V to Ni other than oxides and halides in our tests, it told rightly whether a magnet has a net moment or is an antiferromagnet in 82 of 96, made strong magnets' net moments 14% too large on average, and gave moments to 13 of 22 that have no magnetic order. Its competing phases and elements may have used any of our builds. Put on one zero, their energies agreed within 0.13 meV per atom in nine of ten, but about one magnetic run in fifty ended in another state."}, "notes": ["The moments are spins alone, and a site's is that within a sphere whose radius is about 0.4 of its atom's shortest bond.", "The polarisation is averaged over about 0.1 eV.", "Moments that are too large can reverse the polarisation's sign, as they do in iron.", "In our tests r²SCAN made most magnetic metals' net moments too large, a few by over half. A weak moment can be several times too large, and even a large one may not be real."], "caution": "Some of these results are doubtful; see the notes after them.", "structure": {"cell": {"a": 3.799, "c": 23.355}, "sites": [["La", "2a", 0, 0, 0], ["La", "4e", 0, 0, 0.3872], ["Fe", "4d", 0, 0.5, 0.25], ["Ge", "4e", 0, 0, 0.1868], ["N", "2b", 0, 0, 0.5], ["N", "4e", 0, 0, 0.1051]], "relaxed_in": "r²SCAN", "starting_structure": "a guess, made by putting other elements into another crystal's structure, and relaxing or resizing it with learned potentials"}, "values": {"magnetic_order": "ferromagnetic", "kind_of_order_is_decided_in_this_method": false, "net_moment_μB_per_formula_unit": 4.41, "magnetisation_T": 0.3, "site_moments_μB": {"Fe": 2.48, "Ge": -0.04}, "spin_polarisation_at_fermi_level_percent": 15, "list_of_orders": [{"order": "parallel spins", "energy_meV_per_magnetic_atom": 0}, {"order": "spins opposed in none of the Fe–Fe pairs at 2.69 Å and all at 11.68 Å", "energy_meV_per_magnetic_atom": 0.7}, {"order": "spins opposed in 1/4 of the Fe–Fe pairs at 2.69 Å and none at 11.68 Å", "energy_meV_per_magnetic_atom": 83}, {"order": "spins opposed in 1/4 of the Fe–Fe pairs at 2.69 Å and all at 11.68 Å", "energy_meV_per_magnetic_atom": 85}, {"order": "spins opposed in all of the Fe–Fe pairs at 2.69 Å and all at 11.68 Å", "energy_meV_per_magnetic_atom": 228}]}, "ground_state": {"method": "r²SCAN", "program": "dft", "energy_above_hull_meV_per_atom": 0}, "notes_on_the_results": {"notes": ["By their coarse meshes of k-points, the list's energies can be several meV off.", "The magnetic order is undecided, since the lowest states are too close to rank with confidence. One of them has opposed spins and no net moment, and the values are for another.", "This is the lowest state found from ten collinear starts. The list's distances and energies, per Fe, are from rougher runs with fewer k-points, on the structure relaxed from parallel spins. With the full k-points, and relaxed only where that promised a gain, the best other state lies 1.6 meV per Fe higher. The list leaves out further states, from +97 up."]}}